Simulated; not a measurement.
{"subject": "Diffusion of Ti in place of Al, with one Al vacancy, along the Σ5 (310)[001] symmetric tilt boundary of Al3Sc (L12)", "series": ["Vacancies, alone or with a guest, diffusing along the Σ5 (310)[001] symmetric tilt boundary of Al3Sc (L12), in which the moving element changes", "Diffusion of Ti in place of Al, with one Al vacancy, along grain boundaries of Al3Sc (L12), in which the boundary changes"], "method": "Plane-wave PAW r²SCAN, at a cutoff of 360 eV, with no spin–orbit coupling, zero-point energy, tunnelling or entropy. The periodic cell has 176 sites and one defect, 8.2 Å from its images. Its size is fixed, as are the atoms at its second boundary, 14.6 Å away. The perfect crystal's cell has 108 sites, and meshes that are about as dense. A learned potential proposed the defect's forms and the hops between them, some of several atoms at once, within about 4.5 Å of the boundary. An optimiser of ours then relaxed on r²SCAN's forces the forms that might be lowest, and the forms and saddles of the lowest routes, aiming at 0.03 eV/Å, on 4 k-points and with a Gaussian smearing of 0.25 eV. Those runs had no spin. It passed by those of the host's hops that the potential, corrected by the case's DFT results, put about 0.3 eV or more under their route's top. Hops in which atoms pass from site to site in a ring round the cell, or that take an antisite about half its width from the rest of the defect, were left out. Each relaxed hop was traced from end to end, in steps that move no atom by more than about 1 Å, so a short one may have no points but its ends and its top. No frequencies were calculated. Each energy is a single point on 19 k-points, with a search for lower electronic states, extrapolated from a smearing of 0.15 eV. There the program solves a few k-points and interpolates to the rest, and the search's trials take a coarser mesh. The other methods are such single points on r²SCAN's deciding structures, on 19 k-points, scaled to their own volume of Al3Sc: PBEsol (330 eV, lengths × 0.9961) and RPBE (330 eV, lengths × 1.0128). Lengths, charges and moments are r²SCAN's. A route is a chain of hops that carries Ti on without end, at least partly along the named direction, and its migration barrier is its highest point over that defect's lowest form. A guest and its vacancy or extra atom travel together, within about half the cell's width, so routes on which they part are left out. Of the host's atoms only Al was sent from site to site, so forms and routes with antisites weren't sought, though any that turned up count. They could raise or lower the barrier. Each migration barrier counts from the lowest state in its own cell, so where the boundary binds the mover it can have a higher one than the crystal and still carry more.", "known_errors": "In random cases without a gap, a second search, twice as hard and on another potential, changed the easiest direction's value by 0.03 eV on average (2% of the mean value), and by over 0.1 eV in 4 of 32, and the other direction's by 0.02 eV on average (1% of the mean value), and by over 0.1 eV in 3 of 32. In tests, mostly of metals' grain boundaries, a new search in a cell of about twice the area changed the easiest direction's value by 0.15 eV on average (8% of the mean value), and by over 0.1 eV in 7 of 12, and the other direction's by 0.13 eV on average (6% of the mean value), and by over 0.1 eV in 3 of 11. One ordered boundary or interface at 0 K isn't a real one, which is more disordered and has many routes. ", "lab_check": "Too few measurements could be compared to pass or fail our migration barriers in conducting compounds. The mean error of r²SCAN was 1.56 eV for 3 loosely measured activation energies of guests in films of TiN (205% of their size, with all of ours too high). Such measurements disagree widely, and a film may have open gaps between its grains.", "clean_boundary": {"method": "r²SCAN", "crystal": "L12", "sigma": 5, "disorientation_deg": 36.87, "energy_J_m2": 0.948, "excess_volume_A": 0.36, "work_of_separation_J_m2": 2.34, "roomiest_hole_radius_A": 2.33, "roomiest_hole_radius_in_the_bulk_A": 2.04, "repeat_in_coincidence_cells": 1, "found_by": "A search of 14,203 trials on interatomic potentials, ranked by the learned PET-MAD, varied the grains' slide, the boundary's number of atoms and its repeat, at the crystal's composition. r²SCAN relaxed the lowest candidates, and this is the lowest of those that ended soundly, or the simplest that ties with it."}, "doubts": ["Some of these results are doubtful; see the notes after them."], "in_the_perfect_crystal": [{"defect": "Ti in place of Al, with one Al vacancy", "searched": {"PET-MAD": {"starts": 30, "forms": 10, "paths": 22}, "r²SCAN": {"forms": 9, "paths": 6, "further_tops_looked_at": 4}}, "forms": [{"form": "A", "Ti": {"neighbours_A": {"Al": [2.83, 2.83, 2.83, 2.83, 2.84, 2.84, 2.85, 2.85], "Sc": [2.92, 2.92, 2.96, 2.96]}, "next_atom_beyond_those_A": 4.05, "Voronoi_volume_A3": 16.7, "from_the_nearest_Al_site_A": 0.02, "Bader_charge_e": 0.72, "moment_muB": 1.22}, "emptiest_Al_site_before_it_was_emptied": {"neighbours_A": {"Sc": [2.89, 2.89, 2.89, 2.89], "Al": [2.89, 2.89, 2.89, 2.89, 2.89, 2.89, 2.89, 2.89]}, "next_atom_beyond_those_A": 4.09, "Voronoi_volume_A3": 17.1}, "nearest_atom_to_that_site_now_A": 2.86, "Ti_to_that_A": 4.07, "over_the_lowest_form_eV": {"r²SCAN": 0.0}}, {"form": "B", "Ti": {"neighbours_A": {"Al": [2.83, 2.83, 2.84, 2.84, 2.84, 2.84, 2.85, 2.85], "Sc": [2.95, 2.95, 2.95, 2.95]}, "next_atom_beyond_those_A": 4.07, "Voronoi_volume_A3": 16.8, "from_the_nearest_Al_site_A": 0.01, "Bader_charge_e": 0.71, "moment_muB": 1.24}, "emptiest_Al_site_before_it_was_emptied": {"neighbours_A": {"Sc": [2.89, 2.89, 2.89, 2.89], "Al": [2.89, 2.89, 2.89, 2.89, 2.89, 2.89, 2.89, 2.89]}, "next_atom_beyond_those_A": 4.09, "Voronoi_volume_A3": 17.1}, "nearest_atom_to_that_site_now_A": 2.85, "Ti_to_that_A": 7.64, "over_the_lowest_form_eV": {"r²SCAN": 0.08}}, {"form": "C", "Ti": {"neighbours_A": {"Al": [2.83, 2.83, 2.83, 2.84, 2.84, 2.84, 2.84, 2.84], "Sc": [2.95, 2.95, 2.95, 2.96]}, "next_atom_beyond_those_A": 4.08, "Voronoi_volume_A3": 16.8, "from_the_nearest_Al_site_A": 0.0, "Bader_charge_e": 0.71, "moment_muB": 1.23}, "emptiest_Al_site_before_it_was_emptied": {"neighbours_A": {"Sc": [2.89, 2.89, 2.89, 2.89], "Al": [2.89, 2.89, 2.89, 2.89, 2.89, 2.89, 2.89, 2.89]}, "next_atom_beyond_those_A": 4.09, "Voronoi_volume_A3": 17.1}, "nearest_atom_to_that_site_now_A": 2.86, "Ti_to_that_A": 7.64, "over_the_lowest_form_eV": {"r²SCAN": 0.09}}, {"form": "D", "Ti": {"neighbours_A": {"Al": [2.82, 2.83, 2.83, 2.83, 2.84, 2.85, 2.85, 2.86], "Sc": [2.95, 2.95, 2.95, 2.95]}, "next_atom_beyond_those_A": 4.06, "Voronoi_volume_A3": 16.8, "from_the_nearest_Al_site_A": 0.01, "Bader_charge_e": 0.71, "moment_muB": 1.25}, "emptiest_Al_site_before_it_was_emptied": {"neighbours_A": {"Sc": [2.89, 2.89, 2.89, 2.89], "Al": [2.89, 2.89, 2.89, 2.89, 2.89, 2.89, 2.89, 2.89]}, "next_atom_beyond_those_A": 4.09, "Voronoi_volume_A3": 17.1}, "nearest_atom_to_that_site_now_A": 2.85, "Ti_to_that_A": 5.01, "over_the_lowest_form_eV": {"r²SCAN": 0.14}}, {"form": "E", "Ti": {"neighbours_A": {"Al": [2.8, 2.8, 2.84, 2.86, 2.9, 2.9, 2.92], "Sc": [2.93, 2.93, 2.97, 2.98]}, "next_atom_beyond_those_A": 3.9, "Voronoi_volume_A3": 18.7, "from_the_nearest_Al_site_A": 0.13, "Bader_charge_e": 0.68, "moment_muB": 1.36}, "emptiest_Al_site_before_it_was_emptied": {"neighbours_A": {"Sc": [2.89, 2.89, 2.89, 2.89], "Al": [2.89, 2.89, 2.89, 2.89, 2.89, 2.89, 2.89, 2.89]}, "next_atom_beyond_those_A": 4.09, "Voronoi_volume_A3": 17.1}, "nearest_atom_to_that_site_now_A": 2.77, "Ti_to_that_A": 2.77, "over_the_lowest_form_eV": {"r²SCAN": 0.35}}], "main_hops": [{"hop": 1, "between_forms": ["E", "E"], "atoms_that_move_A": [["Ti", 2.65]], "Ti_at_the_top": {"neighbours_A": {"Al": [2.6, 2.6, 3.0, 3.0, 3.22, 3.22], "Sc": [2.77, 2.77]}, "next_atom_beyond_those_A": 3.73, "Voronoi_volume_A3": 21.6, "Bader_charge_e": 0.59, "moment_muB": 1.13}, "top_over_its_two_ends_eV": {"r²SCAN": [0.62, 0.62]}, "top_over_the_lowest_form_eV": {"r²SCAN": 0.97}}, {"hop": 2, "between_forms": ["one that isn't listed", "B"], "atoms_that_move_A": [["Al", 2.83]], "Al_at_the_top": {"neighbours_A": {"Al": [2.54, 2.54, 2.94, 2.95], "Sc": [2.78, 2.78]}, "next_atom_beyond_those_A": 3.43, "Voronoi_volume_A3": 21.6, "Bader_charge_e": -0.73, "moment_muB": 0.0}, "top_over_the_lowest_form_eV": {"r²SCAN": 1.08}}, {"hop": 3, "between_forms": ["A", "E"], "atoms_that_move_A": [["Al", 2.8]], "Al_at_the_top": {"neighbours_A": {"Al": [2.58, 2.58, 3.01, 3.09, 3.22], "Sc": [2.74, 2.74], "Ti": [3.22]}, "next_atom_beyond_those_A": 3.62, "Voronoi_volume_A3": 21.5, "Bader_charge_e": -0.72, "moment_muB": 0.01}, "top_over_its_two_ends_eV": {"r²SCAN": [1.12, 0.77]}, "top_over_the_lowest_form_eV": {"r²SCAN": 1.12}}, {"hop": 4, "between_forms": ["A", "D"], "atoms_that_move_A": [["Al", 2.87]], "Al_at_the_top": {"neighbours_A": {"Al": [2.53, 2.55, 2.89, 2.91], "Sc": [2.79, 2.79]}, "next_atom_beyond_those_A": 3.51, "Voronoi_volume_A3": 21.6, "Bader_charge_e": -0.72, "moment_muB": 0.0}, "top_over_its_two_ends_eV": {"r²SCAN": [1.13, 1.0]}, "top_over_the_lowest_form_eV": {"r²SCAN": 1.13}}, {"hop": 5, "between_forms": ["B", "D"], "atoms_that_move_A": [["Al", 2.83]], "Al_at_the_top": {"neighbours_A": {"Al": [2.54, 2.54, 2.93, 2.95], "Sc": [2.78, 2.78]}, "next_atom_beyond_those_A": 3.45, "Voronoi_volume_A3": 21.6, "Bader_charge_e": -0.72, "moment_muB": 0.0}, "top_over_its_two_ends_eV": {"r²SCAN": [1.08, 1.02]}, "top_over_the_lowest_form_eV": {"r²SCAN": 1.16}}], "lowest_route_in_any_direction": {"hops_in_a_repeat": 18, "repeat_A": 4.09, "highest_hop": 5, "migration_barrier_eV": {"r²SCAN": 1.16, "PBEsol": 1.09, "RPBE": 1.01}}}], "at_the_boundary": [{"defect": "Ti in place of Al, with one Al vacancy", "searched": {"PET-MAD": {"starts": 292, "forms": 283, "paths": 276}, "r²SCAN": {"forms": 23, "paths": 14, "further_tops_looked_at": 4}}, "forms": [{"form": "A", "Ti": {"height_A": 0.99, "neighbours_A": {"Al": [2.61, 2.67, 2.67, 2.67, 2.71, 2.72, 2.74, 2.74], "Sc": [3.08, 3.08]}, "next_atom_beyond_those_A": 3.76, "Voronoi_volume_A3": 16.3, "from_the_nearest_Al_site_A": 0.13, "moment_muB": 0.52}, "emptiest_Al_site_before_it_was_emptied": {"height_A": 0.86, "neighbours_A": {"Al": [2.65, 2.7, 2.72, 2.72, 2.72, 2.76, 2.82, 2.82], "Sc": [3.01, 3.01]}, "next_atom_beyond_those_A": 3.91, "Voronoi_volume_A3": 16.8}, "nearest_atom_to_that_site_now_A": 2.6, "Ti_to_that_A": 4.09, "over_the_lowest_form_eV": {"r²SCAN": 0.0}}, {"form": "B", "Ti": {"height_A": 2.49, "neighbours_A": {"Al": [2.7, 2.74, 2.79, 2.8, 2.8, 2.84, 2.88, 2.9], "Sc": [2.97, 3.02, 3.12]}, "next_atom_beyond_those_A": 3.98, "Voronoi_volume_A3": 17.9, "from_the_nearest_Al_site_A": 0.11, "moment_muB": 0.82}, "emptiest_Al_site_before_it_was_emptied": {"height_A": 0.86, "neighbours_A": {"Al": [2.65, 2.7, 2.72, 2.72, 2.72, 2.76, 2.82, 2.82], "Sc": [3.01, 3.01]}, "next_atom_beyond_those_A": 3.91, "Voronoi_volume_A3": 16.8}, "nearest_atom_to_that_site_now_A": 2.58, "Ti_to_that_A": 2.66, "over_the_lowest_form_eV": {"r²SCAN": 1.13}}, {"form": "C", "Ti": {"height_A": 2.88, "neighbours_A": {"Al": [2.64, 2.76, 2.76, 2.78, 2.79, 2.89, 2.89, 2.95], "Sc": [2.97, 2.97, 3.14, 3.15]}, "next_atom_beyond_those_A": 3.63, "Voronoi_volume_A3": 16.8, "from_the_nearest_Al_site_A": 0.22, "moment_muB": 0.87}, "emptiest_Al_site_before_it_was_emptied": {"height_A": 2.92, "neighbours_A": {"Al": [2.72, 2.72, 2.87, 2.87, 2.88, 2.9, 2.91, 2.91], "Sc": [2.91, 2.91, 3.05, 3.05]}, "next_atom_beyond_those_A": 3.95, "Voronoi_volume_A3": 17.1}, "nearest_atom_to_that_site_now_A": 2.48, "Ti_to_that_A": 4.09, "over_the_lowest_form_eV": {"r²SCAN": 2.31}}, {"form": "D", "Ti": {"height_A": 3.61, "neighbours_A": {"Al": [2.64, 2.7, 2.81, 2.81, 2.82, 2.9, 2.91], "Sc": [2.89, 2.96, 3.0, 3.16]}, "next_atom_beyond_those_A": 4.0, "Voronoi_volume_A3": 17.9, "from_the_nearest_Al_site_A": 0.08, "moment_muB": 1.25}, "emptiest_Al_site_before_it_was_emptied": {"height_A": 2.92, "neighbours_A": {"Al": [2.72, 2.72, 2.87, 2.87, 2.88, 2.9, 2.91, 2.91], "Sc": [2.91, 2.91, 3.05, 3.05]}, "next_atom_beyond_those_A": 3.95, "Voronoi_volume_A3": 17.1}, "nearest_atom_to_that_site_now_A": 2.49, "Ti_to_that_A": 2.83, "over_the_lowest_form_eV": {"r²SCAN": 2.61}}, {"form": "E", "Ti": {"height_A": 2.88, "neighbours_A": {"Al": [2.61, 2.7, 2.74, 2.74, 2.76, 2.94, 2.97], "Sc": [2.94, 2.96, 3.12, 3.21]}, "next_atom_beyond_those_A": 3.59, "Voronoi_volume_A3": 17.6, "from_the_nearest_Al_site_A": 0.29, "moment_muB": 0.99}, "emptiest_Al_site_before_it_was_emptied": {"height_A": 3.56, "neighbours_A": {"Al": [2.71, 2.71, 2.87, 2.87, 2.88, 2.88, 2.95, 2.95], "Sc": [2.88, 2.92, 2.92, 3.04]}, "next_atom_beyond_those_A": 4.09, "Voronoi_volume_A3": 16.9}, "nearest_atom_to_that_site_now_A": 2.35, "Ti_to_that_A": 3.1, "over_the_lowest_form_eV": {"r²SCAN": 2.7}}], "main_hops": [{"hop": 1, "between_forms": ["B", "one that isn't listed"], "atoms_that_move_A": [["Al", 2.6]], "Al_at_the_top": {"height_A": 0.73, "neighbours_A": {"Al": [2.51, 2.72, 2.74, 3.04], "Ti": [2.59], "Sc": [2.97]}, "next_atom_beyond_those_A": 3.22, "Voronoi_volume_A3": 21.0}, "top_over_the_lowest_form_eV": {"r²SCAN": 1.8}}, {"hop": 2, "between_forms": ["one that isn't listed", "one that isn't listed"], "atoms_that_move_A": [["Al", 2.75]], "Al_at_the_top": {"height_A": 2.21, "neighbours_A": {"Al": [2.55, 2.7, 2.9, 3.0], "Ti": [2.62], "Sc": [2.85, 2.87]}, "next_atom_beyond_those_A": 3.26, "Voronoi_volume_A3": 19.7, "moment_muB": 0.02}, "top_over_the_lowest_form_eV": {"r²SCAN": 1.81}}, {"hop": 3, "between_forms": ["A", "B"], "atoms_that_move_A": [["Al", 2.62], ["Ti", 2.59]], "Ti_at_the_top": {"height_A": 1.75, "neighbours_A": {"Al": [2.6, 2.65, 2.67, 2.83, 3.26], "Sc": [2.93, 3.16]}, "next_atom_beyond_those_A": 3.41, "Voronoi_volume_A3": 20.9, "moment_muB": 0.74}, "top_over_its_two_ends_eV": {"r²SCAN": [1.85, 0.72]}, "top_over_the_lowest_form_eV": {"r²SCAN": 1.85}}, {"hop": 4, "between_forms": ["E", "D"], "atoms_that_move_A": [["Ti", 3.06]], "Ti_at_the_top": {"height_A": 3.09, "neighbours_A": {"Al": [2.57, 2.73, 2.86, 3.09, 3.09, 3.17], "Sc": [2.71, 2.89]}, "next_atom_beyond_those_A": 3.4, "Voronoi_volume_A3": 20.9, "moment_muB": 1.1}, "top_over_its_two_ends_eV": {"r²SCAN": [0.64, 0.72]}, "top_over_the_lowest_form_eV": {"r²SCAN": 3.34}}, {"hop": 5, "between_forms": ["C", "E"], "atoms_that_move_A": [["Al", 2.84]], "Al_at_the_top": {"height_A": 3.09, "neighbours_A": {"Al": [2.53, 2.72, 2.79], "Sc": [2.66, 2.82], "Ti": [3.08]}, "next_atom_beyond_those_A": 3.3, "Voronoi_volume_A3": 21.0, "moment_muB": 0.01}, "top_over_its_two_ends_eV": {"r²SCAN": [1.12, 0.73]}, "top_over_the_lowest_form_eV": {"r²SCAN": 3.43}}], "lowest_route_along_[001]": {"hops_in_a_repeat": 8, "repeat_A": {"[001]": 4.09, "[1-30]": 0.0}, "highest_hop": 3, "migration_barrier_eV": {"r²SCAN": 1.85, "PBEsol": 1.76, "RPBE": 1.68}}, "lowest_route_along_[1-30]": {"highest_hop": 5, "migration_barrier_eV": {"r²SCAN": 3.43, "PBEsol": 3.27, "RPBE": 3.05}}}], "result": {"in the perfect crystal": {"migration_barrier_eV": {"r²SCAN": 1.16, "PBEsol": 1.09, "RPBE": 1.01}}, "along [001]": {"migration_barrier_eV": {"r²SCAN": 1.85, "PBEsol": 1.76, "RPBE": 1.68}}, "along [1-30]": {"migration_barrier_eV": {"r²SCAN": 3.43, "PBEsol": 3.27, "RPBE": 3.05}}, "segregation_energy_eV_negative_if_bound": {"r²SCAN": -2.34, "PBEsol": -2.42, "RPBE": -2.13}, "easiest_top_over_the_lowest_state_in_the_perfect_crystal_eV": {"r²SCAN": -0.49, "PBEsol": -0.66, "RPBE": -0.44}, "easiest_direction_less_the_perfect_crystal_eV": {"r²SCAN": 0.69, "PBEsol": 0.67, "RPBE": 0.67}, "agreement": "The methods agree on the sign. In r²SCAN, PBEsol and RPBE the migration barrier is higher along the boundary. They span 0.02 eV, or 3% of the largest.", "with_the_segregation_energy_counted": {"about": "That difference plus the segregation energy is the change in the activation energy of the flux that this defect carries, while it's dilute and in equilibrium with the perfect crystal. A strongly bound one soon fills its sites, and then gains less. Another defect may carry more.", "easiest_direction_less_the_perfect_crystal_eV": {"r²SCAN": -1.64, "PBEsol": -1.76, "RPBE": -1.46}, "agreement": "The methods agree on the sign. In r²SCAN, PBEsol and RPBE that flux has a lower activation energy along the boundary. They span 0.30 eV, or 17% of the largest."}, "log10_rates": {"about": "The common logarithm of (kT/h) exp(−E/kT), per second, with that migration barrier as E. The prefactor is assumed, and entropies and correlation are left out, so it may be off by a few powers of ten. It's for a defect that is already there.", "at_100_C": {"easiest direction": {"r²SCAN": -12.1, "PBEsol": -10.9, "RPBE": -9.8, "spread": 2.3}, "perfect crystal": {"r²SCAN": -2.8, "PBEsol": -1.8, "RPBE": -0.8, "spread": 2.0}}, "at_400_C": {"easiest direction": {"r²SCAN": -0.7, "PBEsol": -0.0, "RPBE": 0.6, "spread": 1.3}, "perfect crystal": {"r²SCAN": 4.5, "PBEsol": 5.0, "RPBE": 5.6, "spread": 1.1}}}}, "structures": {"of": "Ti in place of Al, with one Al vacancy, at the boundary, relaxed in r²SCAN", "cell_A": [[8.1732, 0.0, 0.0], [4.0866, 12.923, 0.0], [0.0, 0.0, 29.1493]], "boundary_at_z_A": 14.57, "symbols": "Sc Sc Sc Sc Sc Sc Al Al Al Al Al Al Al Al Al Al Al Al Al Al Al Al Al Al Sc Sc Sc Sc Sc Sc Sc Sc Sc Sc Sc Sc Sc Sc Sc Sc Sc Sc Sc Sc Sc Sc Sc Sc Sc Sc Sc Sc Sc Sc Sc Sc Sc Sc Sc Sc Sc Sc Al Al Al Al Al Al Al Al Al Al Al Al Al Al Al Al Al Al Al Al Al Al Al Al Al Al Al Al Al Al Al Al Al Al Al Al Al Al Al Al Al Al Al Al Al Al Al Al Al Al Al Al Al Al Al Al Al Al Al Al Al Al Al Al Al Al Al Al Al Al Al Al Al Al Al Al Al Al Al Al Al Al Al Al Al Al Al Al Al Al Al Al Al Al Al Al Al Al Al Al Al Al Al Al Al Al Al Al Al Al Al Al Ti", "lowest_form_A": [[3.06, 11.27, 1.95], [1.02, 10.69, 28.38], [1.02, 3.98, 28.72], [7.15, 11.27, 1.95], [5.11, 10.69, 28.38], [5.11, 3.98, 28.72], [3.06, 8.68, 0.65], [3.06, 2.18, 0.86], [1.02, 6.67, 1.2], [1.02, 0.28, 1.24], [3.06, 4.71, 1.86], [3.06, 8.88, 27.26], [3.06, 2.26, 27.37], [3.06, 12.73, 28.6], [3.06, 6.12, 28.77], [7.15, 8.68, 0.65], [7.15, 2.18, 0.86], [5.11, 6.67, 1.2], [5.11, 0.28, 1.24], [7.15, 4.71, 1.86], [7.15, 8.88, 27.26], [7.15, 2.26, 27.37], [7.15, 12.73, 28.6], [7.15, 6.12, 28.77], [3.06, 7.35, 3.22], [3.06, 3.51, 4.54], [3.06, 12.53, 5.8], [3.06, 8.64, 7.11], [3.06, 4.77, 8.43], [3.07, 0.87, 9.69], [3.06, 9.93, 10.91], [3.07, 6.02, 12.39], [3.05, 2.21, 13.81], [3.06, 8.96, 14.14], [1.02, 1.64, 16.51], [1.02, 5.61, 17.77], [1.02, 9.44, 19.08], [1.02, 0.41, 20.38], [1.02, 4.28, 21.67], [1.02, 8.15, 22.99], [1.02, 12.04, 24.25], [1.02, 2.97, 25.48], [1.02, 6.9, 26.94], [7.15, 7.35, 3.22], [7.15, 3.51, 4.54], [7.15, 12.53, 5.8], [7.15, 8.64, 7.11], [7.15, 4.77, 8.43], [7.14, 0.87, 9.69], [7.15, 9.93, 10.91], [7.15, 6.02, 12.39], [7.16, 2.21, 13.81], [7.16, 8.96, 14.15], [5.11, 1.65, 16.52], [5.11, 5.57, 17.78], [5.11, 9.43, 19.09], [5.11, 0.4, 20.37], [5.11, 4.29, 21.67], [5.11, 8.15, 22.99], [5.11, 12.04, 24.24], [5.11, 2.98, 25.48], [5.11, 6.9, 26.94], [1.02, 9.31, 2.43], [1.02, 2.92, 2.51], [3.07, 0.92, 3.26], [1.02, 11.9, 3.85], [1.02, 5.42, 3.86], [3.06, 9.94, 4.49], [1.02, 8.01, 5.15], [1.02, 1.56, 5.16], [3.06, 6.07, 5.82], [1.02, 10.58, 6.44], [1.02, 4.14, 6.48], [3.06, 2.19, 7.12], [1.02, 0.25, 7.75], [1.02, 6.71, 7.75], [3.06, 11.23, 8.38], [1.02, 9.28, 9.04], [1.02, 2.82, 9.08], [3.06, 7.34, 9.75], [1.02, 11.87, 10.35], [1.02, 5.45, 10.38], [3.06, 3.42, 11.03], [1.02, 1.48, 11.69], [1.02, 8.04, 11.75], [3.08, 12.43, 12.36], [1.02, 4.02, 12.69], [1.02, 10.62, 12.85], [1.02, 0.1, 14.1], [1.02, 6.8, 14.23], [1.02, 4.23, 15.23], [3.08, 6.25, 15.78], [3.08, 12.58, 15.83], [1.02, 8.26, 16.45], [3.06, 3.61, 17.0], [3.12, 10.07, 17.06], [1.02, 12.03, 17.86], [3.05, 1.03, 18.43], [3.07, 7.53, 18.39], [1.02, 3.0, 19.04], [3.06, 4.94, 19.7], [3.08, 11.38, 19.73], [1.02, 6.87, 20.37], [3.06, 2.35, 21.0], [3.06, 8.79, 21.03], [1.02, 10.73, 21.68], [3.06, 12.67, 22.3], [3.06, 6.22, 22.31], [1.02, 1.7, 22.94], [3.06, 3.65, 23.61], [3.06, 10.09, 23.64], [1.02, 5.58, 24.31], [3.07, 1.03, 24.88], [3.07, 7.47, 24.93], [1.02, 9.49, 25.59], [3.06, 11.4, 26.22], [3.06, 4.87, 26.34], [1.02, 0.45, 26.9], [5.11, 9.31, 2.43], [5.11, 2.92, 2.51], [7.15, 0.92, 3.26], [5.11, 11.9, 3.86], [5.11, 5.42, 3.86], [7.15, 9.94, 4.49], [5.11, 8.01, 5.15], [5.11, 1.56, 5.17], [7.15, 6.07, 5.82], [5.11, 10.59, 6.44], [5.11, 4.14, 6.48], [7.15, 2.19, 7.12], [5.11, 0.26, 7.74], [5.11, 6.71, 7.75], [7.15, 11.23, 8.38], [5.11, 9.28, 9.05], [5.11, 2.83, 9.08], [7.15, 7.34, 9.75], [5.11, 11.88, 10.34], [5.11, 5.45, 10.38], [7.15, 3.41, 11.03], [5.11, 1.47, 11.7], [5.11, 8.06, 11.78], [7.14, 12.43, 12.36], [5.11, 4.01, 12.69], [5.11, 10.64, 12.84], [5.11, 0.14, 14.09], [5.11, 6.84, 14.22], [5.11, 4.25, 15.22], [7.14, 6.25, 15.78], [7.13, 12.58, 15.83], [5.11, 8.28, 16.42], [7.15, 3.61, 17.0], [7.09, 10.07, 17.06], [5.11, 11.99, 17.75], [7.16, 1.03, 18.43], [7.14, 7.53, 18.39], [5.11, 2.99, 19.05], [7.16, 4.94, 19.7], [7.14, 11.38, 19.73], [5.11, 6.87, 20.37], [7.15, 2.35, 21.0], [7.15, 8.79, 21.03], [5.11, 10.73, 21.67], [7.15, 12.67, 22.3], [7.15, 6.22, 22.31], [5.11, 1.7, 22.94], [7.15, 3.65, 23.61], [7.15, 10.09, 23.64], [5.11, 5.58, 24.31], [7.15, 1.03, 24.88], [7.15, 7.47, 24.93], [5.11, 9.49, 25.58], [7.15, 11.4, 26.22], [7.15, 4.87, 26.34], [5.11, 0.45, 26.89], [1.02, 10.78, 15.57]], "top_of_the_easiest_route_A": [[3.06, 11.27, 1.95], [1.02, 10.69, 28.38], [1.02, 3.98, 28.72], [7.15, 11.27, 1.95], [5.11, 10.69, 28.38], [5.11, 3.98, 28.72], [3.06, 8.68, 0.65], [3.06, 2.18, 0.86], [1.02, 6.67, 1.2], [1.02, 0.28, 1.24], [3.06, 4.71, 1.86], [3.06, 8.88, 27.26], [3.06, 2.26, 27.37], [3.06, 12.73, 28.6], [3.06, 6.12, 28.77], [7.15, 8.68, 0.65], [7.15, 2.18, 0.86], [5.11, 6.67, 1.2], [5.11, 0.28, 1.24], [7.15, 4.71, 1.86], [7.15, 8.88, 27.26], [7.15, 2.26, 27.37], [7.15, 12.73, 28.6], [7.15, 6.12, 28.77], [3.06, 7.35, 3.22], [3.05, 3.5, 4.55], [3.05, 12.52, 5.8], [3.04, 8.63, 7.12], [3.04, 4.75, 8.43], [3.03, 0.85, 9.7], [3.01, 9.91, 10.95], [3.04, 5.97, 12.36], [3.04, 2.19, 13.81], [3.06, 8.92, 14.15], [1.0, 1.72, 16.53], [1.05, 5.55, 17.79], [1.09, 9.44, 19.07], [1.06, 0.42, 20.37], [1.04, 4.31, 21.68], [1.04, 8.17, 22.97], [1.04, 12.05, 24.24], [1.03, 2.98, 25.49], [1.03, 6.91, 26.94], [7.14, 7.35, 3.22], [7.14, 3.5, 4.55], [7.13, 12.52, 5.8], [7.13, 8.63, 7.12], [7.13, 4.75, 8.43], [7.11, 0.84, 9.72], [7.11, 9.91, 10.92], [7.12, 5.97, 12.37], [7.09, 2.16, 13.82], [7.06, 8.78, 14.03], [5.13, 1.66, 16.54], [5.14, 5.6, 17.77], [5.14, 9.46, 19.03], [5.14, 0.43, 20.39], [5.13, 4.31, 21.68], [5.13, 8.17, 22.98], [5.13, 12.05, 24.23], [5.12, 2.98, 25.49], [5.11, 6.91, 26.94], [1.02, 9.31, 2.44], [1.02, 2.91, 2.51], [3.06, 0.91, 3.26], [1.01, 11.9, 3.86], [1.01, 5.42, 3.86], [3.05, 9.94, 4.49], [1.01, 8.0, 5.16], [1.01, 1.54, 5.17], [3.05, 6.06, 5.82], [1.0, 10.57, 6.45], [1.0, 4.12, 6.48], [3.04, 2.17, 7.13], [0.99, 0.24, 7.76], [1.0, 6.69, 7.75], [3.03, 11.21, 8.4], [0.99, 9.26, 9.06], [0.99, 2.8, 9.08], [3.03, 7.32, 9.75], [0.98, 11.84, 10.37], [0.99, 5.42, 10.37], [3.03, 3.39, 11.03], [0.98, 1.47, 11.68], [0.99, 8.02, 11.77], [2.99, 12.39, 12.4], [0.99, 3.99, 12.7], [0.91, 10.58, 12.99], [0.98, 0.17, 14.06], [1.03, 6.74, 14.17], [1.05, 4.23, 15.23], [3.07, 6.24, 15.8], [3.09, 12.61, 15.84], [1.14, 8.1, 16.43], [3.08, 3.62, 17.02], [3.0, 10.06, 16.99], [1.1, 12.06, 17.87], [3.08, 1.08, 18.45], [3.11, 7.52, 18.4], [1.05, 3.0, 19.08], [3.09, 4.94, 19.72], [3.11, 11.4, 19.72], [1.04, 6.88, 20.36], [3.09, 2.37, 21.02], [3.1, 8.81, 21.02], [1.04, 10.75, 21.66], [3.09, 12.68, 22.3], [3.09, 6.24, 22.3], [1.04, 1.71, 22.94], [3.08, 3.66, 23.61], [3.08, 10.1, 23.62], [1.04, 5.59, 24.31], [3.08, 1.04, 24.87], [3.08, 7.48, 24.93], [1.03, 9.5, 25.58], [3.07, 11.41, 26.22], [3.07, 4.87, 26.34], [1.03, 0.45, 26.89], [5.11, 9.31, 2.44], [5.11, 2.91, 2.51], [7.14, 0.91, 3.26], [5.1, 11.9, 3.86], [5.1, 5.42, 3.86], [7.14, 9.94, 4.49], [5.09, 8.0, 5.16], [5.09, 1.54, 5.17], [7.14, 6.06, 5.82], [5.09, 10.57, 6.45], [5.09, 4.12, 6.48], [7.12, 2.17, 7.13], [5.08, 0.23, 7.76], [5.08, 6.69, 7.75], [7.12, 11.21, 8.39], [5.07, 9.25, 9.06], [5.08, 2.8, 9.09], [7.12, 7.32, 9.75], [5.07, 11.85, 10.33], [5.08, 5.42, 10.37], [7.12, 3.39, 11.03], [5.07, 1.44, 11.71], [5.07, 8.01, 11.76], [7.11, 12.42, 12.36], [5.08, 3.98, 12.7], [5.07, 10.63, 12.82], [5.04, 0.04, 14.17], [5.07, 6.73, 14.2], [5.11, 4.21, 15.23], [7.17, 6.21, 15.76], [7.07, 12.79, 15.84], [5.21, 8.23, 16.39], [7.16, 3.63, 17.01], [5.32, 10.69, 15.49], [5.17, 12.06, 17.8], [7.18, 1.05, 18.44], [7.22, 7.63, 18.24], [5.13, 3.02, 19.07], [7.17, 4.96, 19.71], [7.2, 11.39, 19.62], [5.15, 6.9, 20.35], [7.18, 2.37, 21.01], [7.18, 8.82, 20.98], [5.15, 10.74, 21.65], [7.17, 12.68, 22.29], [7.17, 6.24, 22.3], [5.13, 1.71, 22.94], [7.17, 3.66, 23.62], [7.17, 10.1, 23.62], [5.12, 5.59, 24.31], [7.17, 1.04, 24.87], [7.16, 7.48, 24.93], [5.11, 9.5, 25.58], [7.16, 11.41, 26.22], [7.16, 4.87, 26.34], [5.11, 0.45, 26.89], [-0.18, 10.34, 16.32]]}, "notes_on_the_results": {"doubts": ["For Ti in place of Al, with one Al vacancy, in the perfect crystal: the final single point at its lowest form is magnetic, which lowers it by 0.17 eV in r²SCAN, and it wasn't relaxed in that state.", "For Ti in place of Al, with one Al vacancy, in the perfect crystal: the final single point at its highest point in any direction is magnetic, which lowers it by 0.17 eV in r²SCAN, and it wasn't relaxed in that state."]}, "run_times": ["search for forms and paths on the learned potential PET-MAD (175 atoms): 2,368 s on 16 vCPUs (Intel Xeon).", "r²SCAN relaxations of forms, paths and saddles in the DFT code, 12 runs (175 atoms): 13 to 84 s each on one H100.", "force constants on the learned potential PET-MAD, from which DFT's optimiser starts, 11 runs (175 atoms): 51 to 457 s each on 8 vCPUs (AMD EPYC, Intel Xeon).", "search for forms and paths on the learned potential PET-MAD, 12 runs (107 to 175 atoms): 2 to 332 s each on 8 vCPUs (AMD EPYC, Intel Xeon).", "r²SCAN single point, with a search for lower electronic states, in the DFT code, 10 runs (175 atoms): 45 to 82 s each on one H100.", "PBEsol stresses of the perfect crystal, for its lattice, in the DFT code (4 atoms): 5 s on 16 vCPUs (AMD EPYC).", "PBEsol single point, with a search for lower electronic states, in the DFT code, 5 runs (175 to 176 atoms): 20 to 35 s each on one H100.", "RPBE stresses of the perfect crystal, for its lattice, in the DFT code (4 atoms): 5 s on 16 vCPUs (AMD EPYC).", "RPBE single point, with a search for lower electronic states, in the DFT code, 5 runs (175 to 176 atoms): 26 to 43 s each on one H100.", "r²SCAN single point, with a search for lower electronic states, in the DFT code (176 atoms): 498 s on 16 vCPUs (Intel Xeon).", "r²SCAN relaxations of forms, paths and saddles in the DFT code, 12 runs (107 atoms): 129 to 398 s each on 8 vCPUs (AMD EPYC 9755, Intel Xeon 6975P-C).", "r²SCAN single point, with a search for lower electronic states, in the DFT code, 11 runs (107 to 108 atoms): 287 to 616 s each on 8 vCPUs (AMD EPYC 9755, Intel Xeon, Intel Xeon 6975P-C).", "PBEsol single point, with a search for lower electronic states, in the DFT code, 4 runs (107 to 108 atoms): 128 to 413 s each on 8 vCPUs (AMD EPYC, AMD EPYC 9755, Intel Xeon 6975P-C).", "RPBE single point, with a search for lower electronic states, in the DFT code, 4 runs (107 to 108 atoms): 135 to 269 s each on 8 vCPUs (AMD EPYC, AMD EPYC 9755)."]}